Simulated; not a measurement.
{"formula": "Nb3O5", "space_group": "Cc", "property": "spontaneous polarisation and its reversal", "method": {"name": "r²SCAN, with a search for a non-polar structure from which the Berry phase could be followed, at 0 K", "program": "The DFT code, with our own scripts for that search", "known_error": "The error of these figures isn't known, since our tests against measurement counted no such run."}, "notes": ["The search went on to far references, which take a large shear, or a shift of over 1.2 Å for some atom or 0.56 Å as a root mean square.", "Of six far references that were found, DFT was given only the two that a learned potential, PET-OMat, chose after relaxing each itself. No value here is the potential's.", "References were sought only in the cell of the crystal's magnetic order. An antipolar order that needs a larger cell wasn't tried, and could lie far lower, even below the crystal.", "The remaining notes are on the crystal's structure and ground state.", "r²SCAN can choose the wrong magnetic order, or give one to a crystal that really has none."], "caution": "Some of these results are doubtful; see the notes after them.", "structure": {"cell": {"a": 10.638, "b": 5.107, "c": 7.794, "beta": 116.32}, "sites": [["Nb", "4a", 0, 0.0205, 0], ["Nb", "4a", 0.1033, 0.4645, 0.1779], ["Nb", "4a", 0.2176, 0.0091, 0.3718], ["O", "4a", 0.0056, 0.1523, 0.2572], ["O", "4a", 0.1104, 0.3185, 0.9321], ["O", "4a", 0.1991, 0.1718, 0.6224], ["O", "4a", 0.3054, 0.3452, 0.3462], ["O", "4a", 0.4191, 0.1577, 0.0308]], "relaxed_in": "r²SCAN", "starting_structure": "a guess, made by putting other elements into another crystal's structure, and relaxing or resizing it with learned potentials"}, "values": {"spontaneous_polarisation_μC_per_cm2": null, "switching_barrier_upper_bound_meV_per_atom": null, "polar_well_depth_upper_bound_meV_per_atom": null, "ideal_switching_field_upper_bound_MV_per_cm": null}, "ground_state": {"method": "r²SCAN", "program": "dft", "energy_above_hull_meV_per_atom": 116, "magnetic_order": "antiferromagnetic"}, "notes_on_the_results": {"notes": ["No polarisation or barrier is given. The reference is a non-polar structure halfway to the reversed crystal, but it came out with no gap, or one under 0.15 eV, which in a magnet may be a failing of the calculation. Each atom is taken straight to a nearby place of its kind in the reversed copy, so routes on which a group turns far, and most on which layers slide, aren't tried.", "Relaxed with its symmetry held, the reference has space group C2/c, and came out 10.2 meV per atom above the crystal.", "With its own axes and origin, it has a = 10.638 Å, b = 4.997 Å, c = 7.868 Å and beta = 116.74°, with Nb at 4a (0, 0, 0), Nb at 8f (0.1063, 0.4861, 0.1829), O at 4e (0, 0.169, 0.25), O at 8f (0.0996, 0.3393, 0.929) and O at 8f (0.1949, 0.1639, 0.6602).", "This reference did relax, but we give no depth for the polar well where a calculation on its route failed or is in doubt.", "A far one, in space group P-1, lies 108 meV per atom above the crystal. It gives no polarisation, since it came out with no gap, or one under 0.15 eV, which in a magnet may be a failing of the calculation.", "A far one, in space group P-1, lies 256 meV per atom above the crystal. It gives no polarisation, since it came out with no gap, or one under 0.15 eV, which in a magnet may be a failing of the calculation.", "The remaining notes are on the crystal's structure and ground state.", "Another structure of this formula, one built by analogy in space group P2_1/c, lies 30 meV per atom below the crystal.", "In r²SCAN, a gap as narrow as this crystal's is often half the real one, or less."]}, "run_times": {"this_property": ["r²SCAN relaxation, 7 runs (32 atoms, spin-polarised): from 45 s (50 k-points, 10 steps) to 6.0 min (60 k-points, 22 steps) on 16 vCPUs, summing to 16 min.", "r²SCAN single point, 3 runs (32 atoms, spin-polarised): from 22 s (240 k-points) to 2.2 min (288 k-points) on 16 vCPUs, summing to 3.2 min.", "The learned potential PET-OMat, screening of polarisation-switching paths (32 atoms, 6 paths): 58 s on 4 vCPUs (AMD EPYC).", "r²SCAN relaxation, unconverged (32 atoms, 60 k-points, spin-polarised, 40 steps): 3.7 min on 16 vCPUs (AMD EPYC).", "Together these used 6.3 vCPU-hours."]}}